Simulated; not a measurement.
{"series": "Zn clusters on Si(100)-(2×1), with one H on each dimer atom", "what_changes": "the number of atoms", "about": "These values are gathered from the members' own records, and the series may have further members that aren't given here. A pair of members is compared in the methods that have both. The methods disagree on it if two put it in opposite orders, each by more than any stated margin, and it's otherwise too close to tell if one is within that margin. Signs are counted likewise. A percentage is null where the mean size is within the margin. Agreement between methods doesn't show that they're right.", "quantities": [{"quantity": "heaped less flat, for the whole cluster (positive if flat is lower), in eV", "methods_and_checks": ["Slab DFT in our DFT code, on the lowest flat and heaped clusters that a search with learned potentials and DFT found. Each semilocal method relaxed those, and any hybrid's or VASP's values are single points. A positive binding is a gain. One that breaks or much stretches a bond of the slab counts as reacted, and is used only where no other was found, or where most clusters react. A cluster is heaped if an atom sits on top of others, or stands over 1.2 Å above one and clearly further from the slab, so an upright one counts. Any other is called flat, and can be tilted, puckered or even three-dimensional. Either may be a saddle. This method missed our own marks against measurements. In r²SCAN+rVV10, dimers' binding on metals had a median error of 47% (0.09 eV; always guessing the measured median gives 34%), too strong in 6 of 14, with the right sign in 10 of 11 changes over 0.1 eV. Lone atoms' binding, nearly all on metals, had a median error of 26% (0.53 eV; always guessing the measured median gives 15%), too strong in 21 of 26, with the right sign in 48 of 62 changes over 0.1 eV. Whether the flat cluster of six is the lower gave the observed wetting in 50 of 59 pairs, and wrongly said 'wets' in 9 and 'does not wet' in 0, while guessing that metals alone are wetted gets 50. No nitride, silica or passivated face was among these. The search can miss a form's lowest cluster, and the slab, its mesh or a sheet's cell can be too small. A search of twice the effort from another seed, on 25 random pairs whose surface mostly stays intact, ended over 0.1 eV lower for 8 of 129 structures and as much higher for 1 (by at most 1.2 eV, or 11% of that one's binding against free atoms). It found 6 forms that the first hadn't, and missed 3. With a denser mesh (and a metal one layer thicker) or a wider sheet, the binding per atom of 12 clusters of four against free atoms moved by at most 0.09 eV (2%). Heaped less flat moved by at most 0.11 eV (10% of its mean size), but for one case whose new search missed the lowest heap, by 2.0 eV."], "members": [{"member": "2 atoms", "note": "Its own record lists doubts.", "r²SCAN+rVV10": 0.13, "PBEsol": 0.25, "rev-vdW-DF2": 0.04, "HSE06+D3(BJ)": 0.09}, {"member": "3 atoms", "note": "Its own record lists doubts.", "r²SCAN+rVV10": -0.08, "PBEsol": 0.13, "rev-vdW-DF2": -0.19}, {"member": "4 atoms", "note": "Its own record lists doubts.", "r²SCAN+rVV10": -0.07, "PBEsol": 0.12, "rev-vdW-DF2": -0.22, "HSE06+D3(BJ)": -0.03}, {"member": "5 atoms", "note": "Its own record lists doubts.", "r²SCAN+rVV10": -0.17, "PBEsol": 0.29}], "agreement": {"margin": 0.05, "all methods": {"on_each_member's_sign": {"agree": 0, "disagree": 3, "too_close_to_tell": 1}, "on_each_pair's_order": {"agree": 2, "disagree": 2, "too_close_to_tell": 2}}, "PBEsol against r²SCAN+rVV10": {"on_each_member's_sign": {"agree": 1, "disagree": 3}, "on_each_pair's_order": {"agree": 2, "disagree": 2, "too_close_to_tell": 2}, "mean_difference": 0.245, "mean_absolute_difference_as_percent_of_the_mean_size": 217.8, "mean_absolute_difference_in_changes_between_members_as_percent_of_their_mean_size": 114.3}, "rev-vdW-DF2 against r²SCAN+rVV10": {"on_each_member's_sign": {"agree": 2, "disagree": 0, "too_close_to_tell": 1}, "on_each_pair's_order": {"agree": 2, "disagree": 0, "too_close_to_tell": 1}, "mean_difference": -0.117, "mean_absolute_difference_as_percent_of_the_mean_size": 125.0, "mean_absolute_difference_in_changes_between_members_as_percent_of_their_mean_size": 28.6}, "HSE06+D3(BJ) against r²SCAN+rVV10": {"on_each_member's_sign": {"agree": 1, "disagree": 0, "too_close_to_tell": 1}, "on_each_pair's_order": {"agree": 1, "disagree": 0}, "mean_difference": 0.0, "mean_absolute_difference_as_percent_of_the_mean_size": 40.0, "mean_absolute_difference_in_changes_between_members_as_percent_of_their_mean_size": 40.0}}}, {"quantity": "binding of the last atom, against a lone adatom, in eV", "methods_and_checks": ["Slab DFT in our DFT code, on the lowest flat and heaped clusters that a search with learned potentials and DFT found. Each semilocal method relaxed those, and any hybrid's or VASP's values are single points. A positive binding is a gain. One that breaks or much stretches a bond of the slab counts as reacted, and is used only where no other was found, or where most clusters react. A cluster is heaped if an atom sits on top of others, or stands over 1.2 Å above one and clearly further from the slab, so an upright one counts. Any other is called flat, and can be tilted, puckered or even three-dimensional. Either may be a saddle. This method missed our own marks against measurements. In r²SCAN+rVV10, dimers' binding on metals had a median error of 47% (0.09 eV; always guessing the measured median gives 34%), too strong in 6 of 14, with the right sign in 10 of 11 changes over 0.1 eV. Lone atoms' binding, nearly all on metals, had a median error of 26% (0.53 eV; always guessing the measured median gives 15%), too strong in 21 of 26, with the right sign in 48 of 62 changes over 0.1 eV. Whether the flat cluster of six is the lower gave the observed wetting in 50 of 59 pairs, and wrongly said 'wets' in 9 and 'does not wet' in 0, while guessing that metals alone are wetted gets 50. No nitride, silica or passivated face was among these. The search can miss a form's lowest cluster, and the slab, its mesh or a sheet's cell can be too small. A search of twice the effort from another seed, on 25 random pairs whose surface mostly stays intact, ended over 0.1 eV lower for 8 of 129 structures and as much higher for 1 (by at most 1.2 eV, or 11% of that one's binding against free atoms). It found 6 forms that the first hadn't, and missed 3. With a denser mesh (and a metal one layer thicker) or a wider sheet, the binding per atom of 12 clusters of four against free atoms moved by at most 0.09 eV (2%). Heaped less flat moved by at most 0.11 eV (10% of its mean size), but for one case whose new search missed the lowest heap, by 2.0 eV."], "members": [{"member": "2 atoms", "note": "Its own record lists doubts.", "r²SCAN+rVV10": 0.23, "PBEsol": 0.24, "rev-vdW-DF2": 0.08, "HSE06+D3(BJ)": -0.07}, {"member": "3 atoms", "note": "Its own record lists doubts.", "r²SCAN+rVV10": 0.35, "PBEsol": 0.34, "rev-vdW-DF2": 0.21}, {"member": "4 atoms", "note": "Its own record lists doubts.", "r²SCAN+rVV10": 0.23, "PBEsol": 0.28, "rev-vdW-DF2": 0.03}, {"member": "5 atoms", "note": "Its own record lists doubts.", "r²SCAN+rVV10": 0.45, "PBEsol": 0.33}, {"member": "6 atoms", "note": "Its flat form's atoms differ in height by 1.1 Å, so that form isn't a level layer. Its own record lists doubts.", "r²SCAN+rVV10": 0.44, "PBEsol": 0.23}], "agreement": {"margin": 0.05, "all methods": {"on_each_member's_sign": {"agree": 3, "disagree": 1, "too_close_to_tell": 1}, "on_each_pair's_order": {"agree": 3, "disagree": 1, "too_close_to_tell": 6}}, "PBEsol against r²SCAN+rVV10": {"on_each_member's_sign": {"agree": 5, "disagree": 0}, "on_each_pair's_order": {"agree": 3, "disagree": 1, "too_close_to_tell": 6}, "mean_difference": -0.056, "mean_absolute_difference_as_percent_of_the_mean_size": 23.5, "mean_absolute_difference_in_changes_between_members_as_percent_of_their_mean_size": 100.0}, "rev-vdW-DF2 against r²SCAN+rVV10": {"on_each_member's_sign": {"agree": 2, "disagree": 0, "too_close_to_tell": 1}, "on_each_pair's_order": {"agree": 2, "disagree": 0, "too_close_to_tell": 1}, "mean_difference": -0.163, "mean_absolute_difference_as_percent_of_the_mean_size": 60.5, "mean_absolute_difference_in_changes_between_members_as_percent_of_their_mean_size": 50.0}}}, {"quantity": "energy per atom over the bulk metal, in eV", "methods_and_checks": ["Slab DFT in our DFT code, on the lowest flat and heaped clusters that a search with learned potentials and DFT found. Each semilocal method relaxed those, and any hybrid's or VASP's values are single points. A positive binding is a gain. One that breaks or much stretches a bond of the slab counts as reacted, and is used only where no other was found, or where most clusters react. A cluster is heaped if an atom sits on top of others, or stands over 1.2 Å above one and clearly further from the slab, so an upright one counts. Any other is called flat, and can be tilted, puckered or even three-dimensional. Either may be a saddle. This method missed our own marks against measurements. In r²SCAN+rVV10, dimers' binding on metals had a median error of 47% (0.09 eV; always guessing the measured median gives 34%), too strong in 6 of 14, with the right sign in 10 of 11 changes over 0.1 eV. Lone atoms' binding, nearly all on metals, had a median error of 26% (0.53 eV; always guessing the measured median gives 15%), too strong in 21 of 26, with the right sign in 48 of 62 changes over 0.1 eV. Whether the flat cluster of six is the lower gave the observed wetting in 50 of 59 pairs, and wrongly said 'wets' in 9 and 'does not wet' in 0, while guessing that metals alone are wetted gets 50. No nitride, silica or passivated face was among these. The search can miss a form's lowest cluster, and the slab, its mesh or a sheet's cell can be too small. A search of twice the effort from another seed, on 25 random pairs whose surface mostly stays intact, ended over 0.1 eV lower for 8 of 129 structures and as much higher for 1 (by at most 1.2 eV, or 11% of that one's binding against free atoms). It found 6 forms that the first hadn't, and missed 3. With a denser mesh (and a metal one layer thicker) or a wider sheet, the binding per atom of 12 clusters of four against free atoms moved by at most 0.09 eV (2%). Heaped less flat moved by at most 0.11 eV (10% of its mean size), but for one case whose new search missed the lowest heap, by 2.0 eV."], "members": [{"member": "2 atoms", "note": "Its own record lists doubts.", "r²SCAN+rVV10": 1.3, "PBEsol": 1.09, "rev-vdW-DF2": 0.91}, {"member": "3 atoms", "note": "Its own record lists doubts.", "r²SCAN+rVV10": 1.22, "PBEsol": 1.02, "rev-vdW-DF2": 0.85}, {"member": "4 atoms", "note": "Its own record lists doubts.", "r²SCAN+rVV10": 1.21, "PBEsol": 1.0, "rev-vdW-DF2": 0.87}, {"member": "5 atoms", "note": "Its own record lists doubts.", "r²SCAN+rVV10": 1.16, "PBEsol": 0.98}, {"member": "6 atoms", "note": "Its flat form's atoms differ in height by 1.1 Å, so that form isn't a level layer. Its own record lists doubts.", "r²SCAN+rVV10": 1.13, "PBEsol": 0.98, "rev-vdW-DF2": 0.83}], "agreement": {"margin": 0.04, "all methods": {"on_each_member's_sign": {"agree": 5, "disagree": 0}, "on_each_pair's_order": {"agree": 3, "disagree": 0, "too_close_to_tell": 7}}, "PBEsol against r²SCAN+rVV10": {"on_each_member's_sign": {"agree": 5, "disagree": 0}, "on_each_pair's_order": {"agree": 4, "disagree": 0, "too_close_to_tell": 6}, "mean_difference": -0.19, "mean_absolute_difference_as_percent_of_the_mean_size": 15.8, "mean_absolute_difference_in_changes_between_members_as_percent_of_their_mean_size": 37.5}, "rev-vdW-DF2 against r²SCAN+rVV10": {"on_each_member's_sign": {"agree": 4, "disagree": 0}, "on_each_pair's_order": {"agree": 2, "disagree": 0, "too_close_to_tell": 4}, "mean_difference": -0.35, "mean_absolute_difference_as_percent_of_the_mean_size": 28.8, "mean_absolute_difference_in_changes_between_members_as_percent_of_their_mean_size": 57.7}}}]}